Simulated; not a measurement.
{"formula": "AlAsS4", "space_group": "P-42c", "property": "band gap", "method": {"name": "HSE06, without phonons or spin–orbit coupling, but for the values that name the coupling", "program": "dft", "known_error": "In our tests on 150 semiconductors to which it gave 1 to 4 eV, HSE06 missed the measured gap by 0.3 eV on average, and was up to about 1 eV too narrow in ionic ones."}, "values": {"band_gap_eV": 3.08, "gap_type": "indirect", "valence_top_at": "M", "conduction_bottom_at": "Γ", "least_direct_gap_eV": 3.17, "least_direct_gap_at": "Γ", "band_gap_with_spin_orbit_eV": 3.08}, "structure": {"cell": {"a": 5.874, "c": 8.735}, "sites": [["Al", "2a", 0, 0, 0.25], ["As", "2b", 0.5, 0, 0.25], ["S", "8n", 0.205, 0.2611, 0.6166]], "relaxed_in": "r²SCAN+rVV10", "starting_structure": "a guess, made by putting other elements into another crystal's structure, and relaxing or resizing it with learned potentials"}, "ground_state": {"method": "r²SCAN+rVV10", "program": "dft", "energy_above_hull_meV_per_atom": 87, "band_gap_eV": 2.26, "magnetic_order": "none"}, "notes_on_the_results": {"notes": ["Spin–orbit coupling doesn't change the gap in r²SCAN on this structure, and so is taken not to change HSE06's."]}, "run_times": {"this_property": ["HSE06 single point (12 atoms, 32 k-points): 11 s on 16 vCPUs (AMD EPYC).", "r²SCAN single point, 2 runs (12 atoms): 11 s (150 k-points) and 15 s (36 k-points) on 4 vCPUs.", "r²SCAN single point with band energies (12 atoms, 36 k-points, bands at 65 k-points): 9 s on 16 vCPUs (Intel Xeon).", "r²SCAN single point with band energies (12 atoms, 36 k-points, bands at 22 k-points): 11 s on 4 vCPUs (AMD EPYC).", "r²SCAN+SOC single point with band energies (12 atoms, 36 k-points, with a search for the band edges over many further k-points): 23 s on 16 vCPUs (AMD EPYC).", "Together these used 14 vCPU-minutes.", "Of these, the runs added for a study of the band edges with spin–orbit coupling (methods run: r²SCAN, r²SCAN+SOC) used 11 vCPU-minutes.", "A calculation may also rest on runs that weren't added for it."]}}